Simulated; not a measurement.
{"formula": "FrAgS", "space_group": "Cmcm", "property": "band gap", "method": {"name": "HSE06, without phonons or spin–orbit coupling, but for the values that name the coupling", "program": "dft", "known_error": "In our tests on 80 compounds of Cu or Ag, HSE06 missed the measured gap by 0.35 eV on average, and was usually too narrow."}, "notes": ["HSE06's band edges were sought on its k-mesh, at points where the ground state's bands lie at or near their edges, and where its own levels pointed to a narrower gap. So a place that symmetry doesn't fix is usually taken from those bands, and is only rough.", "The change that spin–orbit coupling makes to the gap is from HSE06 made self-consistent with it.", "Coordinates of k are in the reciprocal axes of the conventional cell.", "The remaining notes are on the crystal's structure and ground state.", "Nearly all the compounds of Fr from which the hull is built are copies of like elements' compounds, so a missing competing phase is likelier than usual."], "structure": {"cell": {"a": 7.115, "b": 8.774, "c": 6.505}, "sites": [["Fr", "4c", 0, 0.3735, 0.25], ["Ag", "4a", 0, 0, 0], ["S", "4c", 0, 0.8045, 0.25]], "relaxed_in": "r²SCAN+rVV10", "starting_structure": "a guess, made by putting other elements into another crystal's structure, with its cell estimated from like compounds, by learned potentials and a fit to DFT's volumes"}, "values": {"band_gap_eV": 2.72, "gap_type": "indirect", "valence_top_at": "zone-boundary point k = (0, 1, 0)", "conduction_bottom_at": "near k = (0, 0.12, 0)", "least_direct_gap_eV": 2.97, "least_direct_gap_at": "near k = (0, 0.12, 0)", "band_gap_with_spin_orbit_eV": 2.72, "least_direct_gap_with_spin_orbit_eV": 2.94}, "ground_state": {"method": "r²SCAN+rVV10", "program": "dft", "energy_above_hull_meV_per_atom": 0, "band_gap_eV": 2.11, "band_gap_with_spin_orbit_eV": 2.11, "magnetic_order": "none"}, "run_times": {"this_property": ["HSE06 single point with band energies, 2 runs (6 atoms): 11 s (48 k-points, bands at 1 k-point) and 14 s (3×3×3 k-mesh, bands at 2 k-points) on 16 vCPUs (Intel Xeon).", "HSE06+SOC single point with band energies (6 atoms, 3×3×3 k-mesh, bands at 2 k-points): 5.1 min on 32 vCPUs (Intel Xeon).", "Together these used 2.8 vCPU-hours."]}}